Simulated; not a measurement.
{"film": "amorphous In–Ga oxide (In:Ga = 1:5)", "defect": "an oxygen vacancy", "series": "Oxygen vacancies in amorphous In–Ga oxide (In:Ga = 1:5), from site to site", "method": "Plane-wave PAW DFT in our DFT code, at the one k-point (¼, ¼, ¼) and at the film's own fixed lattice. r²SCAN found the structures, with the middle of a smooth cutoff at 330 eV in the searches and then at 540 eV. HSE06, DD-PBE0 and HISS are single points at those structures, at 510 eV. DD-PBE0 has 1/ε∞ = 0.298 of exact exchange, by the film's calculated ε∞, and HISS is a double range-separated hybrid. An even number of electrons was relaxed without spin, and then tested for a lower magnetic state in r²SCAN, but in the hybrids only at saddles with a narrow gap. \"HSE06, relaxed\" is no single point, but has each structure converged again in HSE06. At each charge DFT relaxed starting structures about the site, and for a full shell that stayed there a learned potential proposed more. The lowest form at the site was taken, which needn't be the lowest in the cell. Where hops were searched, it then settled, step by step, into any lower minimum that it reaches with its electrons kept, either over less than 0.2 eV or, if that minimum is no hop away, by a way no higher than its lowest hop. Values are for the settled form unless they say otherwise. A vacancy lies at that O site of the perfect film which is left over when all O are matched to those by the least movement, so it can move while trapped electrons stay on some of the same metals. An ionised one often settles at another site, and its main level then includes that move. Annealing, which wasn't done, would let an ionised one find lower sites and the glass close up further about it, and so raise its levels. A hop moves an O or H by over 1.5 Å to another site, or changes what an H is bonded to. It keeps any trapped electrons at every minimum and saddle on its way, and in r²SCAN has a barrier back of at least 0.15 eV. Its barrier is r²SCAN's highest saddle over the start, with no zero-point energy or correction for images. Where it has several, those within 0.1 eV of that one were tested too, and some lower ones, as where its prefactor is large. Its rate adds the waiting time over any of them that lengthens the wait by a quarter or more in some method. An untested one may still be the slowest. A rate is along that one way, and counts no time in any minimum but the start. A hop's end may fall further. A single hop may be undone, so these aren't the activation energies of diffusion. Climbing-image nudged elastic bands (NEBs) ran towards the likeliest neighbouring minima. A saddle was sought at each hump, and any that converged was relaxed down both sides, until saddles, or NEBs with no hump, joined the two ends, or a few rounds had run. The lowest hops found are given, with each sort of end in turn. Rates are from harmonic transition-state theory with quantum modes and no thermal expansion, times Skodje and Truhlar's tunnelling factor for a parabolic barrier. A prefactor is one saddle's rate divided by exp(−barrier/kT), so it includes the zero-point energy, which the barrier leaves out. Every method's rate has r²SCAN's prefactor, in which any other mode within 15 cm⁻¹ of zero counts as 15. The modes are the whole cell's, at the lower cutoff. Structures and charges are r²SCAN's. In, Ga and Zn count as bonded to O within 2.65, 2.35 and 2.5 Å, and to H within 2.45, 2.2 and 2.25. A bond to O is broken or made if it passes that by 0.15 Å on both sides. Coordinates are in Å from the O, the vacant site, the H or the middle of two H.", "film's_making": "The film is modelled by 8 cubic, periodic and stoichiometric cells of 180 atoms, with no surface and no hydrogen of their own. A learned potential cooled each from a melt, at 10 K/ps from 1,900 to 700 K, at no pressure. r²SCAN relaxed the cells to zero pressure, though a cube keeps a shear stress of about 1 GPa, and aged them: it put a vacancy (neutral, and +2) or a proton at each O, or a hydride beside each metal atom, relaxed, undid that and relaxed again, and kept any form that was over 0.04 eV lower with no O–O or metal–metal bond. A wider search can still find lower ones. A sputtered or ALD film isn't made so, and its structure may differ.", "known_errors": "At 34 sites r²SCAN's search was repeated with twice the effort and another seed. Of their 50 lowest barriers, 37 stayed within 0.05 eV. The rest moved by a median of 24%, and three several-fold, mostly as the defect began in another form. At the full cutoff and with opposite finite differences, 12 hops' r²SCAN prefactors moved by 0.08 of a decade (root mean square; 20%), but the harmonic approximation itself wasn't tested. Converged again in cells eight times as large, in r²SCAN at the lower cutoff, 61 barriers moved by 0.10 eV (root mean square; 12% of their mean), and most where the defect rearranges the film widely. Nine more had saddles whose filled level lay over r²SCAN's conduction edge or within 0.3 eV of it, and at least four of those ionised. Even with their electrons kept at the defect, the nine fell by 25% on average (17% in HSE06 at those structures), and two by over 75%. At the same structures, 31 r²SCAN barriers differed in VASP by 0.05 eV (root mean square; 6%). Against the RPA at the same structures, 36 barriers of defects with H were on average 12% lower in r²SCAN, and 7 to 8% in HSE06 and DD-PBE0, while HISS's scattered by 12%. For 24 of bare vacancies, the root mean square difference was 5% in HSE06 and DD-PBE0, 10% in r²SCAN and 14% in HISS. ", "lab_check": "We found no measured barrier or rate that is known to be this defect's, so these values are unchecked. Models of films' anneals and transistors' drift that were built on like calculations have missed their tests against measurements.", "cell": {"atoms": "In12 Ga60 O108", "side_Å": 13.06, "film's_density_g/cm³": 5.5}, "site": "cell 3, site 167 (Ga3), an O that was chosen at random, apart from its cell's others, but its defect then led to a lower form of the cell, in which it needn't be a typical one", "charges": [{"charge": "+2", "start": {"vacant_O_site_in_the_perfect_film": {"its_metals_(and_how_many_O_each_has)": "Ga at 1.85 Å (4 O), Ga at 1.87 Å (5 O), Ga at 1.94 Å (5 O)", "Bader_charge_e": -1.32, "electron's_potential_energy_over_the_mean_at_O_eV": 0.01}}, "search": "14 relaxations at neighbouring places, 55 NEBs and 55 saddles", "hops": [{"hop": "the vacancy moves", "saddles_on_the_way": 2, "at_the_highest": "a rearrangement on the way", "film's_change": {"furthest_move": "O by 1.64 Å", "move_over_0.5_Å": "3 O and 1 Ga", "bonds_broken": "3 Ga–O", "bonds_made": "2 Ga–O"}, "saddle": {"its_unstable_mode_moves_most": "O", "moving_O's_metals": "Ga at 1.78 Å (4 O), Ga at 1.78 Å (4 O)", "atoms_within_3.5_Å_of_the_moving_O_xyz": "O 0.00 0.00 0.00; Ga -0.72 0.70 -1.47; Ga 1.13 -1.02 0.93; O -2.06 1.70 -0.62; O 0.11 -1.13 2.52; O -1.33 -0.90 -2.32; Ga -1.71 -0.93 2.08; O 0.14 2.57 1.44; O 0.97 -2.79 0.38; Ga -1.63 2.28 1.12; O 1.40 2.41 -1.32; O 2.87 -0.39 1.06; Ga 2.79 1.21 -0.92; O -2.23 -2.18 0.72; O -2.36 0.80 2.04; Ga -2.39 -1.92 -1.14", "imaginary_wavenumber_cm⁻¹": 76}, "end": {"metals_about_the_emptied_site": "Ga3"}, "end_over_the_start_eV": {"r²SCAN": -0.23, "HSE06": -0.22, "DD-PBE0": -0.2, "HISS": -0.19, "HSE06, relaxed": -0.22}, "barrier_eV": {"r²SCAN": 0.38, "HSE06": 0.37, "DD-PBE0": 0.36, "HISS": 0.31, "HSE06, relaxed": 0.37}, "barrier's_range_across_methods": {"eV": 0.08, "percent_of_their_mean": 21}, "zero-point_change_eV": -0.01, "other_saddles_that_slow_it": [{"over_r²SCAN's_highest_eV": {"r²SCAN": -0.01, "HSE06": 0.03, "DD-PBE0": 0.06, "HISS": 0.15}, "imaginary_wavenumber_cm⁻¹": 93, "zero-point_change_eV": -0.02, "prefactor_THz": {"100 °C": 7.6, "250 °C": 7.1, "400 °C": 6.9}}], "rates": {"100 °C": {"prefactor_THz": 10.0, "log10_of_the_rate_per_second": {"r²SCAN": 7.5, "HSE06": 7.4, "DD-PBE0": 7.2, "HISS": 6.8, "HSE06, relaxed": 7.4}, "range_in_decades": 0.8}, "250 °C": {"prefactor_THz": 10.0, "log10_of_the_rate_per_second": {"r²SCAN": 9.0, "HSE06": 8.9, "DD-PBE0": 8.8, "HISS": 8.5, "HSE06, relaxed": 8.9}, "range_in_decades": 0.5}, "400 °C": {"prefactor_THz": 11.0, "log10_of_the_rate_per_second": {"r²SCAN": 9.8, "HSE06": 9.7, "DD-PBE0": 9.6, "HISS": 9.4, "HSE06, relaxed": 9.7}, "range_in_decades": 0.4}}, "notes": ["Its rates count the other saddle given too, while the barrier and the prefactor beside them are those of r²SCAN's highest alone. A height over it is from single points at both saddles, as the search left them, with spin tested only at a narrow gap. Relaxed HSE06 takes HSE06's."]}, {"hop": "the vacancy moves", "saddles_on_the_way": 2, "film's_change": {"furthest_move": "O by 2.02 Å", "move_over_0.5_Å": "24 O, 13 Ga and 2 In", "bonds_broken": "2 In–O and 12 Ga–O", "bonds_made": "3 In–O and 10 Ga–O"}, "saddle": {"its_unstable_mode_moves_most": "O", "moving_O's_metals": "Ga at 1.72 Å (4 O), Ga at 1.80 Å (5 O)", "atoms_within_3.5_Å_of_the_moving_O_xyz": "O 0.00 0.00 0.00; Ga -1.04 -1.25 0.55; Ga 1.13 0.87 -1.10; O 1.73 2.06 0.34; O 1.96 -0.75 -1.85; O -0.05 2.38 -1.52; O -1.60 -1.18 2.31; O -1.48 2.34 1.29; O -0.97 -2.97 -0.02; O -3.01 -1.01 -0.01; In 2.36 1.17 2.10", "imaginary_wavenumber_cm⁻¹": 100}, "end": {"metals_about_the_emptied_site": "InGa2"}, "end_over_the_start_eV": {"r²SCAN": -0.68, "HSE06": -0.63, "DD-PBE0": -0.65, "HISS": -0.72, "HSE06, relaxed": -0.63}, "barrier_eV": {"r²SCAN": 1.2, "HSE06": 1.32, "DD-PBE0": 1.38, "HISS": 1.5, "HSE06, relaxed": 1.31}, "barrier's_range_across_methods": {"eV": 0.3, "percent_of_their_mean": 22}, "zero-point_change_eV": -0.08, "rates": {"100 °C": {"prefactor_THz": 1300.0, "log10_of_the_rate_per_second": {"r²SCAN": -1.0, "HSE06": -2.8, "DD-PBE0": -3.4, "HISS": -5.1, "HSE06, relaxed": -2.6}, "range_in_decades": 4.1}, "250 °C": {"prefactor_THz": 1100.0, "log10_of_the_rate_per_second": {"r²SCAN": 3.5, "HSE06": 2.3, "DD-PBE0": 1.8, "HISS": 0.6, "HSE06, relaxed": 2.4}, "range_in_decades": 2.9}, "400 °C": {"prefactor_THz": 1000.0, "log10_of_the_rate_per_second": {"r²SCAN": 6.1, "HSE06": 5.1, "DD-PBE0": 4.7, "HISS": 3.8, "HSE06, relaxed": 5.2}, "range_in_decades": 2.3}}, "notes": ["Its prefactor is unusually large, as the modes are much softer at the saddle. The harmonic rate may be too high, or another of its saddles may limit it."]}, {"hop": "the vacancy moves", "saddles_on_the_way": 6, "film's_change": {"furthest_move": "O by 2.13 Å", "move_over_0.5_Å": "22 O and 12 Ga", "bonds_broken": "15 Ga–O", "bonds_made": "2 In–O and 11 Ga–O"}, "saddle": {"its_unstable_mode_moves_most": "O", "moving_O's_metals": "Ga at 1.77 Å (4 O), Ga at 1.82 Å (4 O)", "atoms_within_3.5_Å_of_the_moving_O_xyz": "O 0.00 0.00 0.00; Ga 0.80 0.18 1.56; Ga -0.52 -1.25 -1.21; O -1.62 0.04 -2.14; Ga -1.97 1.52 -1.01; O -2.58 0.59 0.58; O 1.04 -1.36 -2.21; O 2.39 1.13 1.27; O -0.48 0.61 2.88; O -2.04 -2.29 -0.81; O 1.25 -1.35 2.60; O 2.91 0.84 -1.19; Ga -3.12 -1.15 0.24; O 2.85 -1.83 0.41; Ga 2.38 2.45 -0.35; Ga -2.32 0.69 2.46; O 1.04 1.18 -3.11; O 0.79 -3.37 -0.41", "imaginary_wavenumber_cm⁻¹": 62}, "end": {"metals_about_the_emptied_site": "Ga3"}, "end_over_the_start_eV": {"r²SCAN": 1.57, "HSE06": 1.64, "DD-PBE0": 1.67, "HISS": 1.72, "HSE06, relaxed": 1.63}, "barrier_eV": {"r²SCAN": 1.81, "HSE06": 1.91, "DD-PBE0": 1.96, "HISS": 2.06, "HSE06, relaxed": 1.89}, "barrier's_range_across_methods": {"eV": 0.25, "percent_of_their_mean": 13}, "zero-point_change_eV": -0.06, "other_saddles_that_slow_it": [{"over_r²SCAN's_highest_eV": {"r²SCAN": -0.08, "HSE06": -0.01, "DD-PBE0": 0.03, "HISS": 0.12}, "imaginary_wavenumber_cm⁻¹": 58, "zero-point_change_eV": -0.09, "prefactor_THz": {"100 °C": 1900.0, "250 °C": 1400.0, "400 °C": 1200.0}}, {"over_r²SCAN's_highest_eV": {"r²SCAN": -0.11, "HSE06": -0.03, "DD-PBE0": 0.01, "HISS": 0.15}, "imaginary_wavenumber_cm⁻¹": 91, "zero-point_change_eV": -0.1, "prefactor_THz": {"100 °C": 1600.0, "250 °C": 1100.0, "400 °C": 950.0}}], "rates": {"100 °C": {"prefactor_THz": 170.0, "log10_of_the_rate_per_second": {"r²SCAN": -10.2, "HSE06": -11.6, "DD-PBE0": -12.4, "HISS": -14.8, "HSE06, relaxed": -11.4}, "range_in_decades": 4.5}, "250 °C": {"prefactor_THz": 140.0, "log10_of_the_rate_per_second": {"r²SCAN": -3.3, "HSE06": -4.3, "DD-PBE0": -4.9, "HISS": -6.4, "HSE06, relaxed": -4.1}, "range_in_decades": 3.2}, "400 °C": {"prefactor_THz": 130.0, "log10_of_the_rate_per_second": {"r²SCAN": 0.6, "HSE06": -0.2, "DD-PBE0": -0.7, "HISS": -1.8, "HSE06, relaxed": -0.1}, "range_in_decades": 2.4}}, "notes": ["Its rates count the other saddles given too, while the barrier and the prefactor beside them are those of r²SCAN's highest alone. A height over it is from single points at both saddles, as the search left them, with spin tested only at a narrow gap. Relaxed HSE06 takes HSE06's."]}]}, {"charge": "0", "start": {"vacant_O_site_in_the_perfect_film": {"its_metals_(and_how_many_O_each_has)": "Ga at 1.85 Å (4 O), Ga at 1.87 Å (5 O), Ga at 1.94 Å (5 O)", "Bader_charge_e": -1.32, "electron's_potential_energy_over_the_mean_at_O_eV": 0.01}, "trapped_electrons": {"of_the_highest_filled_level": "Ga with 3 O has 24% (and gains 0.72 e), Ga with 4 O has 18% (and gains 0.50 e)", "closest_of_those_metals": "Ga–Ga at 2.50 Å, against 3.19 in the perfect film"}}, "search": "15 relaxations at neighbouring places, 27 NEBs and 26 saddles", "ionising": "It can give electrons to the conduction band. In r²SCAN the lowest such way found has its top 1.07 eV over the start. That is only an upper bound, and has no rate, since the band lies well over its true edge at this k-point. That way is lower than any hop that was found at this charge, so in r²SCAN it would probably ionise first.", "hops": [{"hop": "the vacancy moves", "saddles_on_the_way": 2, "film's_change": {"furthest_move": "O by 1.81 Å", "move_over_0.5_Å": "10 O, 4 Ga and 1 In", "bonds_broken": "2 In–O and 4 Ga–O", "bonds_made": "1 In–O and 5 Ga–O"}, "saddle": {"its_unstable_mode_moves_most": "O", "moving_O's_metals": "Ga at 1.81 Å (4 O), Ga at 1.86 Å (3 O), Ga at 2.27 Å (5 O)", "atoms_within_3.5_Å_of_the_moving_O_xyz": "O 0.00 0.00 0.00; Ga -0.30 -1.03 -1.46; Ga 0.92 1.28 0.99; Ga -0.88 1.83 -1.01; O -1.13 0.45 -2.34; O -0.01 0.74 2.58; O -2.47 1.11 0.08; O 1.33 -1.14 -2.29; Ga -1.92 0.65 2.18; Ga -2.94 -0.64 -0.22; O -1.97 -1.95 -1.26; O -2.49 -1.12 1.47; O 2.73 1.00 1.52; O 0.32 -2.86 1.81; O 3.10 0.99 -1.19", "imaginary_wavenumber_cm⁻¹": 162}, "end": {"trapped_electrons": {"of_the_highest_filled_level": "Ga with 3 O has 23% (and gains 0.70 e), Ga with 4 O has 14% (and gains 0.43 e)", "closest_of_those_metals": "Ga–Ga at 2.52 Å, against 3.16 in the perfect film"}, "metals_about_the_emptied_site": "Ga3"}, "end_over_the_start_eV": {"r²SCAN": 1.44, "HSE06": 1.44, "DD-PBE0": 1.48, "HISS": 1.56, "HSE06, relaxed": 1.42}, "barrier_eV": {"r²SCAN": 1.78, "HSE06": 1.82, "DD-PBE0": 1.87, "HISS": 1.99, "HSE06, relaxed": 1.8}, "barrier's_range_across_methods": {"eV": 0.21, "percent_of_their_mean": 11}, "zero-point_change_eV": -0.01, "rates": {"100 °C": {"prefactor_THz": 10.0, "log10_of_the_rate_per_second": {"r²SCAN": -11.0, "HSE06": -11.5, "DD-PBE0": -12.2, "HISS": -13.9, "HSE06, relaxed": -11.4}, "range_in_decades": 2.9}, "250 °C": {"prefactor_THz": 11.0, "log10_of_the_rate_per_second": {"r²SCAN": -4.1, "HSE06": -4.5, "DD-PBE0": -5.0, "HISS": -6.2, "HSE06, relaxed": -4.3}, "range_in_decades": 2.0}, "400 °C": {"prefactor_THz": 11.0, "log10_of_the_rate_per_second": {"r²SCAN": -0.3, "HSE06": -0.6, "DD-PBE0": -1.0, "HISS": -1.9, "HSE06, relaxed": -0.5}, "range_in_decades": 1.6}}}, {"hop": "the vacancy moves", "saddles_on_the_way": 3, "film's_change": {"furthest_move": "O by 2.93 Å", "move_over_0.5_Å": "8 O, 1 In and 3 Ga", "bonds_broken": "4 In–O and 5 Ga–O", "bonds_made": "9 Ga–O"}, "saddle": {"its_unstable_mode_moves_most": "O", "moving_O's_metals": "Ga at 1.85 Å (4 O), Ga at 1.93 Å (4 O), In at 2.60 Å (5 O)", "atoms_within_3.5_Å_of_the_moving_O_xyz": "O 0.00 0.00 0.00; Ga 0.67 -1.72 0.15; Ga -1.70 0.91 0.15; In 0.44 1.44 2.12; O -0.27 -2.25 1.70; O 1.35 1.35 -2.13; O 2.56 -1.29 0.05; O -2.39 0.65 -1.55; O -2.61 -0.31 1.31; O -2.03 -1.98 -0.80; In 1.42 2.70 -0.38; Ga 2.65 0.03 -1.67; Ga -1.83 -0.92 -2.41; Ga -2.13 -2.18 1.20; O 3.16 1.27 -0.30; O 2.15 0.42 2.69", "imaginary_wavenumber_cm⁻¹": 122}, "end": {"trapped_electrons": {"of_the_highest_filled_level": "Ga with 3 O has 20% (and gains 0.59 e), In with 4 O has 19% (and gains 0.58 e)", "closest_of_those_metals": "Ga–In at 2.72 Å, against 3.41 in the perfect film"}, "metals_about_the_emptied_site": "In2Ga"}, "end_over_the_start_eV": {"r²SCAN": -0.44, "HSE06": -0.44, "DD-PBE0": -0.42, "HISS": -0.35, "HSE06, relaxed": -0.46}, "barrier_eV": {"r²SCAN": 1.9, "HSE06": 2.02, "DD-PBE0": 2.17, "HISS": 2.49}, "barrier's_range_across_methods": {"eV": 0.6, "percent_of_their_mean": 28}, "zero-point_change_eV": -0.08, "rates": {"100 °C": {"prefactor_THz": 710.0, "log10_of_the_rate_per_second": {"HSE06": -12.4, "DD-PBE0": -14.5, "HISS": -18.8}, "range_in_decades": 6.4}, "250 °C": {"prefactor_THz": 560.0, "log10_of_the_rate_per_second": {"HSE06": -4.7, "DD-PBE0": -6.2, "HISS": -9.3}, "range_in_decades": 4.6}, "400 °C": {"prefactor_THz": 510.0, "log10_of_the_rate_per_second": {"HSE06": -0.4, "DD-PBE0": -1.6, "HISS": -4.0}, "range_in_decades": 3.6}}, "notes": ["At the saddle, in r²SCAN, the highest filled level lies over the conduction edge or within 0.3 eV of it, so in a larger cell the band may take its electrons.", "At the saddle, a run in relaxed HSE06 failed."]}]}], "note_on_the_runs": "A run of rough relaxations has up to four, with the time of all and the steps of the longest.", "run_times": ["rough r²SCAN relaxations of a search, in our DFT code, 16 runs (179 atoms): 263 to 701 s each on 4 vCPUs (AMD EPYC).", "rough r²SCAN bands, with their saddles and descents, in our DFT code, 78 runs (179 atoms): 163 to 3,412 s each on 8 vCPUs (AMD EPYC, AMD EPYC 9755, Intel Xeon).", "rough r²SCAN bands, with their saddles and descents, in our DFT code, 45 runs (179 atoms): 209 to 5,070 s each on 4 vCPUs (AMD EPYC, Intel Xeon).", "rough r²SCAN bands, with their saddles and descents, in our DFT code, 30 runs (179 atoms): 12 to 56 s each on one H100.", "r²SCAN saddle search and single point, in our DFT code, 3 runs (179 atoms): 13 to 16 s each on one H100.", "r²SCAN saddle search and single point, in our DFT code, 3 runs (179 atoms): 197 to 591 s each on 8 vCPUs (AMD EPYC, Intel Xeon).", "single points in HSE06, DD-PBE0, HISS, with the search for lower states, in our DFT code, 10 runs (179 atoms): 38 to 113 s each on one H100.", "HSE06 saddle search and single point, in our DFT code, 4 runs (179 atoms): 28 to 39 s each on one H100.", "r²SCAN relaxation and single point, in our DFT code, 2 runs (179 atoms): 193 to 595 s each on 8 vCPUs (AMD EPYC, Intel Xeon).", "HSE06 relaxation and single point, in our DFT code, 5 runs (179 atoms): 21 to 30 s each on one H100.", "the whole cell's rough r²SCAN force constants, by finite differences, in our DFT code, 10 runs (179 atoms): 178 to 252 s each on one H100.", "r²SCAN relaxation and single point, in our DFT code, 3 runs (179 atoms): 14 to 16 s each on one H100.", "single points in r²SCAN, HSE06, DD-PBE0, HISS, with the search for lower states, in our DFT code, 5 runs (179 atoms): 41 to 75 s each on one H100."]}